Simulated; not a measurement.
{"formula": "Cm2Rh3Cu", "space_group": "R-3m", "property": "Bader charges", "method": {"name": "r²SCAN, with Bader's analysis of the density", "program": "our DFT code", "known_error": "In our tests on over 100 crystals, our DFT code's and VASP's mean charges of an element differed by 0.01 e in the median, and by about 0.3 e at most, in perchlorates, where our DFT code's match a calculation with all the electrons."}, "notes": ["A Bader charge is not an oxidation state: in a salt it's usually smaller, and in an alloy it also counts how the atoms share the space.", "Our own script averages the atoms' charges, and gives any maximum of the density on a bond between two like atoms of a non-metal or metalloid to those atoms.", "Electrons between the atoms, as in an electride, count as an atom's unless the density has a maximum there.", "The values leave out spin–orbit coupling.", "The remaining notes are on the crystal's structure and ground state.", "Nearly all the compounds of Cm from which the hull is built are copies of like elements' compounds, so a missing competing phase is likelier than usual.", "r²SCAN can choose the wrong magnetic order in a metal."], "caution": "The crystal's structure or ground state is in some doubt; see the notes after the results.", "values": {"mean_charges_e": {"Cm": 1.25, "Rh": -0.78, "Cu": -0.16}, "mean_basin_volumes_Å3": {"Cm": 18.7, "Rh": 18.2, "Cu": 13.1}}, "structure": {"cell": {"a": 5.446, "c": 12.294}, "sites": [["Cm", "6c", 0, 0, 0.3725], ["Rh", "9d", 0.5, 0, 0.5], ["Cu", "3a", 0, 0, 0]], "relaxed_in": "r²SCAN", "starting_structure": "a guess, made by putting other elements into another crystal's structure, with its cell estimated from like compounds, by learned potentials and a fit to DFT's volumes"}, "ground_state": {"method": "r²SCAN", "program": "our DFT code", "energy_above_hull_meV_per_atom": 5, "magnetic_order": "antiferromagnetic", "kind_of_order_is_decided_in_this_method": false}, "notes_on_the_results": {"notes": ["The remaining notes are on the crystal's structure and ground state.", "The magnetic order is undecided, since the lowest states are too close to rank with confidence."]}, "run_times": {"this_property": ["Our DFT code, r²SCAN single point with Bader charges (12 atoms, 512 k-points, spin-polarised): 35 s on 16 vCPUs (Intel Xeon)."]}}